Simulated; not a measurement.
{"formula": "Ca4P6N12S", "space_group": "I-43m", "property": "dielectric response", "method": {"name": "r²SCAN perturbation theory, at 0 K", "program": "dft", "known_error": "In our tests against measurements, in r²SCAN, electronic permittivities of main-group and closed-shell compounds were typically 4% too high (65 crystals), and static ones under 20 were 4% off (85, mostly measured at room temperature)."}, "notes": ["The indices and the reflectance, at normal incidence, hold well below the gap and above the vibrations, and the polarisability is by Clausius and Mossotti's relation.", "Tensors have x along a and y in the plane of a and b, and a Born tensor is that of the atom at its site's listed position, with a row for each direction of the field.", "The listed frequencies are harmonic, at Γ and transverse, with each degenerate set given once. Stability away from Γ wasn't calculated.", "The static permittivity is for a cell that keeps its shape, so it leaves out any part from a piezoelectric strain.", "The remaining notes are on the crystal's structure and ground state.", "The gap in r²SCAN is typically 20 to 30% too narrow, by our tests."], "values": {"static_permittivity": 10.9, "electronic_permittivity": 3.78, "ionic_permittivity": 7.09, "refractive_index": 1.94, "principal_refractive_indices": [1.943, 1.943, 1.943], "birefringence": 0.0, "reflectance_below_the_gap": 0.103, "electronic_polarisability_Å3_per_formula_unit": 37.3, "static_permittivity_tensor": [[10.9, 0, 0], [0, 10.9, 0], [0, 0, 10.9]], "electronic_permittivity_tensor": [[3.78, 0, 0], [0, 3.78, 0], [0, 0, 3.78]], "born_charges_e": [{"site": "Ca", "mean": 2.24, "tensor": [[2.24, -0.08, -0.08], [-0.08, 2.24, -0.08], [-0.08, -0.08, 2.24]]}, {"site": "P", "mean": 4.11, "tensor": [[4.31, 0, 0], [0, 4.01, 0.38], [0, -0.38, 4.01]]}, {"site": "N", "mean": -2.64, "tensor": [[-2.96, 1.21, 0.12], [1.21, -2.96, 0.12], [-0.02, -0.02, -2.01]]}, {"site": "S", "mean": -1.94}], "infrared_active_frequencies_cm-1": [102, 156, 251, 277, 409, 522, 554, 771, 818, 1078], "permittivity_that_each_adds": [3.68, 0.0, 0.23, 0.6, 0.04, 1.02, 0.4, 0.23, 0.06, 0.83], "other_optical_frequencies_cm-1": [84, 197, 199, 277, 303, 359, 361, 408, 510, 589, 614, 644, 660, 1023, 1110, 1224, 1243], "highest_polar_longitudinal_frequency_cm-1": 1212}, "structure": {"cell": {"a": 8.662}, "sites": [["Ca", "8c", 0.1802, 0.1802, 0.1802], ["P", "12d", 0.25, 0.5, 0], ["N", "24g", 0.1503, 0.1503, 0.4497], ["S", "2a", 0, 0, 0]], "relaxed_in": "r²SCAN", "starting_structure": "a guess, made by putting other elements into another crystal's structure, and relaxing or resizing it with learned potentials"}, "ground_state": {"method": "r²SCAN", "program": "dft", "energy_above_hull_meV_per_atom": 1, "magnetic_order": "none"}, "notes_on_the_results": {"notes": ["Of the 7.09 that the ions add to the mean permittivity, 3.68 comes from the vibration at 102 cm⁻¹ (kinetic energy 63% N and 28% Ca), 1.02 from that at 522 cm⁻¹ (60% N and 38% P) and 0.83 from that at 1078 cm⁻¹ (84% N and 16% P). The polar vibrations' mean frequency, weighted by what each adds and taken over inverse squares, is 138 cm⁻¹.", "The lowest optical vibration's kinetic energy is 54% Ca, 32% N and 14% P, and the highest one's 86% N and 14% P."]}, "run_times": {"this_property": ["r²SCAN DFPT Γ-point phonons, permittivity and Born charges with their ground state (23 atoms, 3×3×3 k-mesh, further k-points of its own for the field's response): 29 s on 16 vCPUs (AMD EPYC)."]}}